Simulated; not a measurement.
{"material": "Pn-3m SiC₂N₄(100) on Fm-3m CaO(100)", "family": "junctions of semiconductors and insulators", "design": {"substrate": "CaO", "film": "SiC2N4", "fit": 1}, "method": "One abrupt interface between two stoichiometric slabs in vacuum, at 0 K, with the film strained to the substrate. Indices are on the axes of each space group's standard setting. Each crystal was relaxed beforehand in r²SCAN+rVV10 in VASP. The learned potential PET-MAD ranked its faces and endings, and with D3 chose the arrangement, and but for magnetic metals and some other magnets set the film's thinning and inner displacements and each slab's far face, which DFT holds as they are. r²SCAN+rVV10 in our DFT code (PAW, 480 eV, dipole correction) relaxed up to 6 Å on each side of the interface, and the same atoms of each slab alone, for up to three pairs of endings. The values are those of the pair with the highest work of separation less the cost of its two cuts, which is the potential's less what the bare slabs gain in DFT. Band edges are those of the unstrained bulk crystals in HSE06, plus any spin–orbit shift from r²SCAN in VASP, lined up by the atoms' potentials in each slab's middle, and followed to the interface along any field there.", "check_against_measurements": {"summary": "The valence offsets were compared with published measurements on 103 pairs, whatever face was measured, and the conduction offsets on 40, many of them derived from measured gaps. They were 0.91 and 0.93 eV off (root mean square). Half of the valence offsets were within 0.38 eV, but 19 missed by over 1 eV, and the worst by 3.9 eV. Sorted afterwards, those with a face that is said to be made neutral by a partly filled plane, or with a warning of a field, did no better than predicting no change, and those with a gap of over 6 eV were about 1.2 eV off. The work and the dipole are unchecked. About a fifth of the library was added after this comparison: most of its magnets, ordered alloys and semimetals, every crystal of over 24 atoms, and those with Pr, Nd or a noble gas.", "properties": {"valence offset": {"bar": "missed, with a mean error in a change of 0.92 eV, against a bar of 0.35 and 1.76 for predicting no change", "least_change_taken_as_resolved": "0.95 eV"}, "conduction offset": {"bar": "missed, with a mean error in a change of 0.70 eV, against a bar of 0.35 and 1.42 for predicting no change", "least_change_taken_as_resolved": "0.95 eV"}}}, "known_limit": "Our DFT code often warns that a k-mesh, which is shifted off Γ, lacks the crystal's symmetry. For 107 bulk crystals with that warning, the HSE06 gaps were within 0.1 eV of VASP's. Its effect on the slabs is untested.", "warnings": ["Nothing tests how far the two crystals would react in time, or whether this interface could be grown. Other faces, endings or oxygen contents can give very different values."], "caution": "Some of these results are doubtful; see the notes after them.", "substrate": {"formula": "CaO", "space_group": "Fm-3m", "lattice_lengths_A": [4.793, 4.793, 4.793], "face": "(100)", "cells_in_the_ending": 1, "outer_planes_before_relaxing": "CaO, CaO at 2.4 Å", "on_the_relaxed_bare_face": "each element's outermost atom lies at a depth of 0.0 Å for Ca and 0.0 Å for O", "hse06_gap_eV": 5.31, "r2scan_rvv10_gap_without_spin_orbit_coupling_eV": 4.16, "spin_orbit_coupling_included": false, "bare_ionisation_energy_eV": 5.2, "bare_electron_affinity_eV": -0.12}, "film": {"formula": "SiC2N4", "space_group": "Pn-3m", "lattice_lengths_A": [6.639, 6.639, 6.639], "face": "(100)", "cells_in_the_ending": 1, "outer_planes_before_relaxing": "N, C at 0.7 Å, N at 1.4 Å, Si at 2.4 Å (the cut goes through a plane of N₂, and leaves it partly filled, with N)", "on_the_relaxed_bare_face": "each element's outermost atom lies at a depth of 0.0 Å for N, 0.0 Å for C and 0.8 Å for Si", "note": "The lattice lengths are the unstrained crystal's, and the bare levels the strained film's.", "hse06_gap_eV": 5.56, "r2scan_rvv10_gap_without_spin_orbit_coupling_eV": 4.79, "spin_orbit_coupling_included": false, "bare_ionisation_energy_eV": 8.77, "bare_electron_affinity_eV": 3.21}, "fit": "1 cell of SiC₂N₄(100) on 4 of CaO(100), with [001] along [011], in 45.9 Å² and 106 atoms; the film is strained by +2.1% and +2.1% in the plane and −4.7% along its normal", "values": {"valence_offset_eV": 0.48, "conduction_offset_eV": 0.73, "work_of_separation_J_per_m2": 1.41, "shortest_distance_across_A": 1.66, "interface_dipole_eV": 4.06, "alignment": "staggered (type II), with the lower conduction edge in CaO and the higher valence edge in SiC₂N₄"}, "standard_errors": {}, "definitions": {"valence_offset_eV": "The film's valence edge less the substrate's.", "conduction_offset_eV": "The film's conduction edge less the substrate's.", "work_of_separation_J_per_m2": "The energy to part the interface into two relaxed slabs, with the film still strained.", "shortest_distance_across_A": "The shortest distance between an atom of the substrate and one of the film.", "interface_dipole_eV": "How far joining raises the film's levels against the substrate's, from where a common vacuum level puts them."}, "search": ["the learned potential PET-MAD, with D3's dispersion, relaxed 32 placings, and has a work of separation of 0.51 J/m² for this one", "CaO ends, before relaxing and in one cell of its face, in CaO, CaO at 2.4 Å", "SiC₂N₄ ends, before relaxing and in one cell of its face, in N, C at 0.7 Å, N at 1.4 Å, Si at 2.4 Å (the cut goes through a plane of N₂, and leaves it partly filled, with N)"], "other_endings": [], "bonding": "shortest distance across 1.66 Å (Si–O, the film's atom first); contacts within 1.17 times their covalent radii and 0.7 Å of both atoms' shortest: Si–O 2.2 per nm² at 1.66 Å, N–Ca 6.5 per nm² at 2.32–2.60 Å, C–Ca 2.2 per nm² at 2.68 Å", "structure": {"cell_A": [[6.778, 0.0, 0.0], [0.0, 6.778, 0.0], [0.0, 0.0, 50.4]], "symbols": "Ca O Ca O Ca O Ca O Ca O Ca O Ca O Ca O Ca O Ca O Ca O Ca O Ca O Ca O Ca O Ca O Ca O Ca O Ca O Ca O Ca O Ca O Ca O Ca O Ca O Ca O Ca O Ca O Ca O Ca O Ca O Ca O N C N Si N N C C N N Si N N C C N N Si N N C C N N Si N N C C N N Si N N C C N N Si N C N", "substrate_atoms": 64, "positions_from_the_learned_potential_A": [[1.7, 1.69, 7.03], [6.78, 6.78, 7.06], [0.0, 6.78, 9.4], [1.69, 1.69, 9.41], [1.69, 1.69, 11.79], [0.0, 6.78, 11.79], [0.0, 6.78, 14.19], [1.69, 1.69, 14.19], [1.69, 1.69, 16.58], [0.0, 6.78, 16.58], [0.0, 6.78, 18.98], [1.69, 1.69, 18.98], [1.7, 1.7, 21.39], [6.78, 0.01, 21.33], [0.01, 6.78, 23.71], [1.68, 1.7, 23.67], [1.7, 5.08, 7.03], [6.78, 3.39, 7.06], [0.0, 3.39, 9.4], [1.69, 5.08, 9.41], [1.69, 5.08, 11.79], [0.0, 3.39, 11.79], [0.0, 3.39, 14.19], [1.69, 5.08, 14.19], [1.69, 5.08, 16.58], [0.0, 3.39, 16.58], [0.0, 3.39, 18.98], [1.69, 5.08, 18.98], [1.7, 5.08, 21.38], [6.78, 3.39, 21.34], [0.01, 3.4, 23.76], [1.68, 5.1, 23.64], [5.08, 1.69, 7.03], [3.39, 6.78, 7.06], [3.39, 6.78, 9.4], [5.08, 1.69, 9.41], [5.08, 1.69, 11.79], [3.39, -0.0, 11.79], [3.39, -0.0, 14.19], [5.08, 1.69, 14.19], [5.08, 1.69, 16.58], [3.39, -0.0, 16.58], [3.39, -0.0, 18.98], [5.08, 1.69, 18.98], [5.08, 1.7, 21.4], [3.39, 0.01, 21.34], [3.38, 0.01, 23.8], [5.1, 1.69, 23.71], [5.08, 5.08, 7.03], [3.39, 3.39, 7.06], [3.39, 3.39, 9.4], [5.08, 5.08, 9.41], [5.08, 5.08, 11.79], [3.39, 3.39, 11.79], [3.39, 3.39, 14.19], [5.08, 5.08, 14.19], [5.08, 5.08, 16.58], [3.39, 3.39, 16.58], [3.39, 3.39, 18.98], [5.08, 5.08, 18.98], [5.07, 5.08, 21.39], [3.39, 3.39, 21.33], [3.38, 3.38, 23.85], [5.11, 5.1, 23.66], [0.89, 0.46, 43.37], [0.5, 1.54, 43.11], [0.04, 2.73, 42.8], [0.93, 3.7, 41.86], [0.35, 5.02, 41.08], [2.51, 3.44, 41.44], [6.51, 6.03, 40.81], [3.46, 2.95, 40.88], [5.94, 0.25, 40.5], [4.43, 2.54, 40.31], [5.21, 1.33, 39.42], [6.43, 2.1, 38.55], [4.06, 0.46, 38.56], [0.17, 2.97, 37.89], [3.55, 6.37, 37.89], [0.69, 3.85, 37.24], [3.06, 5.49, 37.21], [1.87, 4.67, 36.31], [1.04, 5.85, 35.4], [2.68, 3.48, 35.4], [0.17, 6.37, 34.74], [3.56, 2.98, 34.73], [6.07, 0.09, 34.06], [4.43, 2.47, 34.06], [5.25, 1.28, 33.15], [6.43, 2.1, 32.22], [4.06, 0.46, 32.23], [0.17, 2.97, 31.56], [3.55, 6.37, 31.57], [0.69, 3.85, 30.91], [3.06, 5.49, 30.89], [1.94, 4.56, 30.07], [1.22, 5.57, 28.88], [2.84, 3.33, 29.3], [0.21, 5.94, 28.37], [3.54, 2.49, 28.84], [5.99, 6.31, 27.76], [4.33, 1.64, 28.44], [4.53, 0.26, 27.59], [3.43, 6.37, 26.59], [3.44, 5.08, 26.44], [3.4, 3.92, 26.29]], "relaxed_positions_A": [[1.7, 1.69, 7.03], [6.78, 6.78, 7.06], [0.0, 6.78, 9.4], [1.69, 1.69, 9.41], [1.69, 1.69, 11.79], [0.0, 6.78, 11.79], [0.0, 6.78, 14.19], [1.69, 1.69, 14.19], [1.69, 1.69, 16.58], [0.0, 6.78, 16.58], [0.0, 6.78, 18.98], [1.69, 1.69, 18.98], [1.69, 1.7, 21.41], [6.75, 0.04, 21.39], [0.07, 6.72, 23.85], [1.69, 1.71, 23.68], [1.7, 5.08, 7.03], [6.78, 3.39, 7.06], [0.0, 3.39, 9.4], [1.69, 5.08, 9.41], [1.69, 5.08, 11.79], [0.0, 3.39, 11.79], [0.0, 3.39, 14.19], [1.69, 5.08, 14.19], [1.69, 5.08, 16.58], [0.0, 3.39, 16.58], [0.0, 3.39, 18.98], [1.69, 5.08, 18.98], [1.69, 5.07, 21.37], [6.75, 3.35, 21.41], [0.05, 3.45, 23.87], [1.64, 5.08, 23.62], [5.08, 1.69, 7.03], [3.39, 6.78, 7.06], [3.39, 6.78, 9.4], [5.08, 1.69, 9.41], [5.08, 1.69, 11.79], [3.39, 0.0, 11.79], [3.39, 0.0, 14.19], [5.08, 1.69, 14.19], [5.08, 1.69, 16.58], [3.39, 0.0, 16.58], [3.39, 0.0, 18.98], [5.08, 1.69, 18.98], [5.08, 1.69, 21.27], [3.41, 0.02, 21.39], [3.29, -0.09, 23.8], [5.12, 1.68, 24.65], [5.08, 5.08, 7.03], [3.39, 3.39, 7.06], [3.39, 3.39, 9.4], [5.08, 5.08, 9.41], [5.08, 5.08, 11.79], [3.39, 3.39, 11.79], [3.39, 3.39, 14.19], [5.08, 5.08, 14.19], [5.08, 5.08, 16.58], [3.39, 3.39, 16.58], [3.39, 3.39, 18.98], [5.08, 5.08, 18.98], [5.09, 5.07, 21.4], [3.42, 3.36, 21.39], [3.33, 3.44, 23.94], [5.14, 5.09, 23.63], [0.53, 0.35, 42.13], [0.14, 1.43, 41.87], [-0.32, 2.62, 41.56], [0.57, 3.59, 40.62], [-0.01, 4.91, 39.84], [2.15, 3.33, 40.21], [6.15, 5.92, 39.58], [3.1, 2.84, 39.64], [5.58, 0.14, 39.26], [4.07, 2.43, 39.08], [4.85, 1.22, 38.19], [6.07, 1.99, 37.31], [3.7, 0.35, 37.32], [-0.19, 2.86, 36.66], [3.19, 6.26, 36.66], [0.33, 3.74, 36.01], [2.7, 5.38, 35.98], [1.51, 4.56, 35.08], [0.68, 5.74, 34.16], [2.32, 3.37, 34.17], [-0.19, 6.26, 33.5], [3.2, 2.87, 33.49], [5.71, -0.02, 32.82], [4.07, 2.36, 32.82], [4.89, 1.17, 31.91], [6.07, 1.99, 30.99], [3.7, 0.35, 30.99], [-0.19, 2.86, 30.33], [3.19, 6.26, 30.33], [0.33, 3.74, 29.68], [2.7, 5.38, 29.65], [1.67, 4.33, 28.82], [0.92, 5.22, 27.56], [2.64, 2.99, 28.41], [0.29, 6.11, 27.05], [3.67, 2.61, 27.89], [6.5, 6.99, 26.42], [4.72, 2.19, 27.43], [5.0, 1.06, 26.18], [3.67, 6.79, 26.22], [3.58, 5.53, 26.2], [3.39, 4.37, 26.06]], "largest_force_eV_per_A": 0.072}, "notes_on_the_results": {"warnings": ["In the slab of SiC₂N₄, the elements' potentials have shifted from the bulk's by amounts that differ by 0.28 eV, and their mean places its edges.", "SiC₂N₄'s bare levels, and so the dipole, are those of its partly filled plane, and may be far from a real surface's. So may the line-up, where the crystals hardly bond.", "The joined cell has rearranged, moving an atom of N in SiC₂N₄ by 3.0 Å, and another search could end elsewhere.", "Alone, the slab of SiC₂N₄ has rearranged, moving an atom of N by 2.8 Å. Its bare levels are that slab's, and the work is measured against it."]}, "run_times": ["structure search with the learned potential PET-MAD and D3 (106 atoms): 339 s on 16 vCPUs (AMD EPYC).", "r²SCAN+rVV10 potentials and edges of a bulk crystal in our DFT code, 2 runs (2 to 14 atoms): 4 to 5 s each on 16 vCPUs (AMD EPYC).", "HSE06 band edges of a bulk crystal in our DFT code, 2 runs (2 to 14 atoms): 7 to 9 s each on 16 vCPUs (AMD EPYC).", "r²SCAN+rVV10 relaxation of a slab in our DFT code, 3 runs (42 to 106 atoms): 48 to 929 s each on 16 vCPUs (AMD EPYC).", "r²SCAN+rVV10 single point of a slab in our DFT code, 3 runs (42 to 106 atoms): 14 to 154 s each on 16 vCPUs (AMD EPYC)."]}